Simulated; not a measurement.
{"reaction": "Ta((CH3)3CN)(N(CH3)2)3 + Si2H6 → TaH((CH3)3CN)(N(CH3)2)2 + CH3N(CH3)SiH2SiH3", "what": "Exchange of ligands in the gas: N(CH3)2 on Ta changes places with H on the Si of Si2H6.", "abbreviations": {"(CH3)3CN": "tert-butylimido, bound by N"}, "about": "One reaction of two uncharged molecules in the gas. The first is a precursor for atomic layer or chemical vapour deposition, a fragment of one or the product of its earlier exchanges, and the other a co-reactant, etchant, by-product or radical that it may meet. Such reactions run where doses overlap, and are only analogues of those on a surface. The reaction was listed by rule, so the same pair may react faster in another way, and its molecules may never have been made. Each is taken as a monomer, though some, such as BH3 and many of Al's, dimerise. Formulas show which atoms are joined, and no multiple bonds.", "method": {"program": "PySCF 2.15.1, in Gaussian basis sets with density fitting. Elements beyond Kr have scalar-relativistic core potentials, and lighter ones no relativity.", "search": "The learned potential OrbMol-v2 searched each molecule's shapes, conformers and spins. It sought the path from random guesses with the bonds half made, and by drawing the free molecules together, and followed each saddle down on both sides. Isomers of one complex are taken to interconvert freely.", "structures": "The lowest few forms of each molecule and the lowest path's saddles were relaxed in ωB97X-D3(BJ), in def2-TZVP with def2-SVP on C and H. So were that path's intermediates, and the reactants' complex and the deepest one where the potential binds them by over 34 kJ/mol, in one whole spin. That functional also gave the harmonic vibrations (by finite differences), the dipoles, the Mayer bond orders and the Hirshfeld charges, whose free atoms are spherical, spin-restricted Hartree–Fock ones.", "energies": "Single points on those structures in def2-TZVPD, with no counterpoise correction. ωB97M-V is the main method, and each molecule has the spin that is lowest in it. Open shells are unrestricted, and so is a singlet saddle, pair's complex or molecule with a partly filled d shell, where ωB97X-D3(BJ) finds that lower. Those states were tested for stability only in that functional, from which the others start. The d⁰ molecules of Cr, Ru and Os were tested too, unless a doubt says otherwise, but are taken as open shells only where all four functionals prefer that by 8 kJ/mol or more, since exact exchange favours it. Other singlet molecules are restricted and untested. r²SCAN has no exact exchange, and usually puts barriers too low. Spin–orbit coupling is left out, but for the levels of free O, OH and halogen atoms, which are from separate first-order PBE0 runs in our DFT code.", "thermal_terms": "Ideal gases at 1 bar, of rigid rotors with unscaled harmonic vibrations, each in one conformer. The entropy of modes under about 100 cm⁻¹ is damped by Grimme's formula. All the methods share these terms.", "rates": "Transition-state theory from the free reactants over each saddle, with Eckart's tunnelling. That is in series with their meeting, as hard spheres 5 Å across, and with the products' parting, by detailed balance with such a meeting (or for a single product, with its falling apart at kT/h). They're forward rates, in the limit of high pressure, with any complex in a steady state. An error of 10 kJ/mol changes one eightfold at 300 °C. The shared entropies' error can be tenfold too, and isn't in the spread."}, "known_errors": ["Against measurements on small molecules, ωB97M-V missed three of our five marks. Its reaction enthalpies are off by 7 kJ/mol on average (8%) in 27 cases with no transition metal, which passed, and by 20 (24%) in 14 with one, which missed. Its 16 rates of abstraction are off threefold on average, which passed. Its 12 other rates are off twentyfold, and their changes between like cases by 106%, which missed. The worst are its only two of transition metals: Ti(NMe2)4 with NH3 is ten million times too slow, for no known reason, and Fe(CO)4 with H2, which changes spin, 20,000 times too fast. Its 20 activation energies are off by 7 kJ/mol (42%), which missed. In that order CCSD(T), which lacks that Ti case, is off by 6%, 16%, elevenfold, eightfold and 21%. Four more cases have no calculated rate. Nearly all the rates are of silanes and germanes, and none is of Mo, W, Ru, Rh or Ir, nor of an exchange between centres, a silylation, an addition to an oxo or a transfer of O.", "In 47 random cases with a rate, most of them small, a separate search from other random starts gave one over ten times higher in 1 (2%), by 300,000 times, and over ten times lower in 2.", "DFT refines only the potential's lowest saddle for a stage, unless that fails. "], "molecules": {"Ta((CH3)3CN)(N(CH3)2)3": {"spin": "singlet", "reacting_bonds": ["Ta–N 2.00 Å, order 1.06"], "charges_e": ["Ta +0.67"], "dipole_D": 1.52, "symmetry_number": 3}, "Si2H6": {"spin": "singlet", "reacting_bonds": ["Si–H 1.49 Å, order 0.95"], "charges_e": ["Si +0.20"], "dipole_D": 0.0, "symmetry_number": 6}, "TaH((CH3)3CN)(N(CH3)2)2": {"spin": "singlet", "reacting_bonds": ["Ta–H 1.82 Å, order 0.98"], "charges_e": ["Ta +0.59"], "dipole_D": 2.71, "symmetry_number": 1}, "CH3N(CH3)SiH2SiH3": {"spin": "singlet", "reacting_bonds": ["Si–N 1.72 Å, order 1.12"], "charges_e": ["Si +0.26"], "dipole_D": 1.26, "symmetry_number": 1}}, "reaction_enthalpy_at_298_K_kJ_mol": {"ωB97M-V": 47.8, "PW6B95-D3(BJ)": 53.7, "PBE0-D3(BJ)": 51.6, "r²SCAN-D4": 55.3, "range": "7.5 kJ/mol, 14% of their mean size", "signs": "agree"}, "of_which_zero_point_kJ_mol": 0.2, "reaction_entropy_at_298_K_J_mol_K": 46.0, "ωB97M-V_reaction_free_energy_at_1_bar_kJ_mol": {"100 °C": 30.7, "200 °C": 26.2, "300 °C": 21.7, "400 °C": 17.3}, "paths": [{"whole_spin": "singlet", "tries": 224, "path": "The lowest found. A lower one may exist.", "stages": [{"saddle_between": "the reactants' complex and the products' complex, by descents on the potential, whose saddle is like this one", "imaginary_mode_cm-1": "96i", "enthalpy_over_the_free_reactants_at_298_K_kJ_mol": {"ωB97M-V": 25.9, "PW6B95-D3(BJ)": 15.5, "PBE0-D3(BJ)": 21.3, "r²SCAN-D4": 30.5, "range": "15.0 kJ/mol, 64% of their mean size", "signs": "agree"}, "of_which_zero_point_kJ_mol": 13.6, "entropy_at_298_K_J_mol_K": -208.1, "parting": ["Ta–N 2.23 Å, order 0.48", "Si–H 1.67 Å, order 0.51"], "forming": ["Ta–H 2.06 Å, order 0.40", "Si–N 1.89 Å, order 0.74"], "other_bonds_between_the_two": ["Ta–Si 2.95 Å, order 0.18"], "charge_on_the_first_reactants_atoms_e": 0.19, "structure_Å": "Ta 0.00 0.00 0.00; C 2.98 -1.53 -2.23; H 2.17 -1.74 -2.94; H 3.93 -1.59 -2.77; H 2.97 -2.31 -1.45; C 2.79 -0.14 -1.59; C 3.95 0.14 -0.62; H 3.97 -0.62 0.18; H 4.92 0.12 -1.14; H 3.82 1.13 -0.15; C 2.75 0.93 -2.69; H 3.69 0.94 -3.27; H 1.92 0.75 -3.39; H 2.61 1.93 -2.25; N 1.55 -0.11 -0.85; C 1.23 -2.36 1.58; H 1.76 -2.17 2.53; H 0.84 -3.40 1.62; H 1.95 -2.29 0.76; N 0.15 -1.41 1.38; C -0.82 -1.45 2.46; H -1.30 -2.44 2.53; H -1.62 -0.70 2.31; H -0.34 -1.23 3.44; C -0.84 -0.94 -2.95; H -1.67 -1.19 -3.64; H -0.42 0.03 -3.26; H -0.06 -1.70 -3.02; N -1.33 -0.85 -1.57; C -1.90 -2.14 -1.15; H -2.73 -2.43 -1.83; H -1.14 -2.93 -1.17; H -2.30 -2.07 -0.13; C -0.87 2.27 1.86; H -0.42 2.31 2.86; H -1.24 3.29 1.61; H -1.74 1.61 1.90; N 0.09 1.82 0.86; C 1.18 2.77 0.73; H 1.89 2.43 -0.02; H 1.72 2.89 1.69; H 0.80 3.76 0.44; Si -1.45 2.50 -1.76; H -0.01 2.24 -2.03; H -1.57 3.55 -0.72; H -2.01 3.05 -3.02; Si -2.60 0.52 -1.30; H -2.02 0.29 0.25; H -3.89 0.82 -0.57; H -3.24 0.20 -2.64"}], "lowest_complexes_found": [{"what": "the products' complex", "enthalpy_over_the_free_reactants_at_298_K_kJ_mol": {"ωB97M-V": -7.7, "PW6B95-D3(BJ)": -7.2, "PBE0-D3(BJ)": -0.2, "r²SCAN-D4": 8.5, "range": "16.2 kJ/mol, of values near zero", "signs": "differ"}, "entropy_at_298_K_J_mol_K": -192.9, "parting": ["Ta–N 2.38 Å, order 0.31", "Si–H 2.91 Å, order 0.00"], "forming": ["Ta–H 1.83 Å, order 0.94", "Si–N 1.80 Å, order 0.88"], "charge_on_the_first_reactants_atoms_e": 0.1}]}], "rates": {"°C": [100, 200, 300, 400], "log10_rate_constant_cm3_per_molecule_and_s": {"ωB97M-V": [-20.9, -19.9, -19.2, -18.7], "PW6B95-D3(BJ)": [-19.4, -18.8, -18.3, -17.9], "PBE0-D3(BJ)": [-20.2, -19.4, -18.8, -18.4], "r²SCAN-D4": [-21.5, -20.4, -19.7, -19.1], "range": [2.1, 1.6, 1.4, 1.2]}, "ωB97M-V_log10_chance_per_collision": [-11.4, -10.4, -9.8, -9.3], "ωB97M-V_limited_at_300_°C_by": "a saddle", "ωB97M-V_tunnelling_factor_at_the_highest_saddle": [1.0, 1.0, 1.0, 1.0]}, "run_times": ["search over shapes, conformers and spins, with the learned potential OrbMol-v2, 2 runs (34 to 42 atoms): 93 to 234 s each on 16 vCPUs (AMD EPYC, Intel Xeon).", "ωB97X-D3(BJ) relaxations and vibrations, and single points in four functionals, in PySCF (42 atoms): 6,239 s on 32 vCPUs (AMD EPYC).", "search over shapes, conformers and spins, with the learned potential OrbMol-v2, 2 runs (8 to 16 atoms): 16 to 35 s each on 4 vCPUs (AMD EPYC, Intel Xeon).", "ωB97X-D3(BJ) relaxations and vibrations, and single points in four functionals, in PySCF (8 atoms): 60 s on 4 vCPUs (AMD EPYC).", "ωB97X-D3(BJ) relaxations and vibrations, and single points in four functionals, in PySCF (34 atoms): 4,123 s on 16 vCPUs (AMD EPYC).", "ωB97X-D3(BJ) relaxations and vibrations, and single points in four functionals, in PySCF (16 atoms): 372 s on 8 vCPUs (AMD EPYC).", "search for a reaction's path, with the learned potential OrbMol-v2 (50 atoms): 4,330 s on 16 vCPUs (AMD EPYC).", "ωB97X-D3(BJ) saddle search and vibrations, and single points in four functionals, in PySCF (50 atoms): 19,002 s on 32 vCPUs (AMD EPYC).", "ωB97X-D3(BJ) relaxation of a complex, its vibrations, and single points in four functionals, in PySCF (50 atoms): 12,611 s on 32 vCPUs (AMD EPYC).", "search for a reaction's path, with the learned potential OrbMol-v2 (50 atoms): 4,686 s on 32 vCPUs (AMD EPYC)."]}